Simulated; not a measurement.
{"material": "P6₃mc GaN(11-20) on Fd-3m MgIn₂S₄(100)", "family": "junctions of semiconductors and insulators", "design": {"substrate": "MgIn2S4", "film": "GaN", "fit": 1}, "method": "One abrupt interface between two stoichiometric slabs in vacuum, at 0 K, with the film strained to the substrate. Indices are on the axes of each space group's standard setting. Each crystal was relaxed beforehand in r²SCAN+rVV10 in VASP. The learned potential PET-MAD ranked its faces and endings, and with D3 chose the arrangement, and but for magnetic metals and some other magnets set the film's thinning and inner displacements and each slab's far face, which DFT holds as they are. r²SCAN+rVV10 in our DFT code (PAW, 480 eV, dipole correction) relaxed up to 6 Å on each side of the interface, and the same atoms of each slab alone, for up to three pairs of endings. The values are those of the pair with the highest work of separation less the cost of its two cuts, which is the potential's less what the bare slabs gain in DFT. Band edges are those of the unstrained bulk crystals in HSE06, plus any spin–orbit shift from r²SCAN in VASP, lined up by the atoms' potentials in each slab's middle, and followed to the interface along any field there.", "check_against_measurements": {"summary": "The valence offsets were compared with published measurements on 103 pairs, whatever face was measured, and the conduction offsets on 40, many of them derived from measured gaps. They were 0.91 and 0.93 eV off (root mean square). Half of the valence offsets were within 0.38 eV, but 19 missed by over 1 eV, and the worst by 3.9 eV. Sorted afterwards, those with a face that is said to be made neutral by a partly filled plane, or with a warning of a field, did no better than predicting no change, and those with a gap of over 6 eV were about 1.2 eV off. The work and the dipole are unchecked. About a fifth of the library was added after this comparison: most of its magnets, ordered alloys and semimetals, every crystal of over 24 atoms, and those with Pr, Nd or a noble gas.", "properties": {"valence offset": {"bar": "missed, with a mean error in a change of 0.92 eV, against a bar of 0.35 and 1.76 for predicting no change", "least_change_taken_as_resolved": "0.95 eV"}, "conduction offset": {"bar": "missed, with a mean error in a change of 0.70 eV, against a bar of 0.35 and 1.42 for predicting no change", "least_change_taken_as_resolved": "0.95 eV"}}}, "known_limit": "Our DFT code often warns that a k-mesh, which is shifted off Γ, lacks the crystal's symmetry. For 107 bulk crystals with that warning, the HSE06 gaps were within 0.1 eV of VASP's. Its effect on the slabs is untested.", "warnings": ["Nothing tests how far the two crystals would react in time, or whether this interface could be grown. Other faces, endings or oxygen contents can give very different values."], "caution": "Some of these results are doubtful; see the notes after them.", "substrate": {"formula": "MgIn2S4", "space_group": "Fd-3m", "lattice_lengths_A": [10.764, 10.764, 10.764], "face": "(100)", "cells_in_the_ending": 1, "outer_planes_before_relaxing": "InS₂, Mg at 1.4 Å, In₂S₄ at 2.8 Å (the cut goes through a plane of In₂S₄, and leaves it partly filled, with InS₂)", "on_the_relaxed_bare_face": "each element's outermost atom lies at a depth of 0.0 Å for S, 0.8 Å for In and 2.1 Å for Mg", "hse06_gap_eV": 2.73, "r2scan_rvv10_gap_without_spin_orbit_coupling_eV": 2.16, "spin_orbit_coupling_included": true, "bare_ionisation_energy_eV": 7.51, "bare_electron_affinity_eV": 4.79}, "film": {"formula": "GaN", "space_group": "P6_3mc", "lattice_lengths_A": [3.182, 3.182, 5.183], "face": "(11-20)", "cells_in_the_ending": 1, "outer_planes_before_relaxing": "Ga₂N₂, Ga₂N₂ at 1.6 Å", "on_the_relaxed_bare_face": "each element's outermost atom lies at a depth of 0.0 Å for N and 0.2 Å for Ga", "note": "The lattice lengths are the unstrained crystal's, and the bare levels the strained film's.", "hse06_gap_eV": 3.2, "r2scan_rvv10_gap_without_spin_orbit_coupling_eV": 2.32, "spin_orbit_coupling_included": true, "bare_ionisation_energy_eV": 6.65, "bare_electron_affinity_eV": 3.45}, "fit": "2 cells of GaN(11-20) on 1 of MgIn₂S₄(100), with [1-101] along [011], in 57.9 Å² and 145 atoms; the film is strained by +3.9% and −2.4% in the plane and +0.0% along its normal", "values": {"valence_offset_eV": -0.42, "conduction_offset_eV": 0.05, "work_of_separation_J_per_m2": 1.02, "shortest_distance_across_A": 2.1, "interface_dipole_eV": -1.29, "alignment": "between types I and II, as the two conduction edges are nearly level"}, "standard_errors": {}, "definitions": {"valence_offset_eV": "The film's valence edge less the substrate's.", "conduction_offset_eV": "The film's conduction edge less the substrate's.", "work_of_separation_J_per_m2": "The energy to part the interface into two relaxed slabs, with the film still strained.", "shortest_distance_across_A": "The shortest distance between an atom of the substrate and one of the film.", "interface_dipole_eV": "How far joining raises the film's levels against the substrate's, from where a common vacuum level puts them."}, "search": ["the learned potential PET-MAD, with D3's dispersion, relaxed 32 placings, and has a work of separation of 0.98 J/m² for this one", "MgIn₂S₄ ends, before relaxing and in one cell of its face, in InS₂, Mg at 1.4 Å, In₂S₄ at 2.8 Å (the cut goes through a plane of In₂S₄, and leaves it partly filled, with InS₂)", "GaN ends, before relaxing and in one cell of its face, in Ga₂N₂, Ga₂N₂ at 1.6 Å"], "other_endings": [], "bonding": "shortest distance across 2.10 Å (N–Mg, the film's atom first); contacts within 1.17 times their covalent radii and 0.7 Å of both atoms' shortest: N–Mg 1.7 per nm² at 2.10 Å, N–In 1.7 per nm² at 2.22 Å, Ga–S 3.5 per nm² at 2.29–2.30 Å", "structure": {"cell_A": [[7.612, 0.0, 0.0], [0.0, 7.612, 0.0], [0.0, 0.0, 51.84]], "symbols": "S In S Mg S S In In S S Mg S S In In S S Mg S S In In S S Mg S S In In S S Mg S S In In S S Mg S S In In S S Mg S In S Ga Ga N N Ga Ga N N Ga Ga N N Ga Ga N N Ga Ga N N Ga Ga N N Ga Ga N N Ga Ga N N Ga Ga N N Ga Ga N N Ga Ga N N Ga Ga N N Ga Ga N N Ga Ga N N Ga Ga N N Ga Ga N N Ga Ga N N Ga Ga N N Ga Ga N N Ga Ga N N Ga Ga N N Ga Ga N N Ga Ga N N Ga Ga N N", "substrate_atoms": 49, "positions_from_the_learned_potential_A": [[5.64, 0.52, 6.61], [3.84, 1.77, 7.38], [2.02, 3.24, 7.06], [6.57, 0.06, 8.75], [3.93, 5.58, 9.5], [3.9, 1.94, 9.92], [1.96, 3.84, 9.5], [5.65, 3.88, 10.11], [7.51, 2.09, 9.86], [7.6, 5.63, 9.76], [3.84, 7.39, 11.16], [5.9, 3.85, 12.59], [1.86, 3.84, 12.24], [0.11, 5.74, 12.44], [0.07, 1.94, 12.45], [1.84, 0.02, 12.53], [5.88, 7.59, 12.52], [3.81, 3.81, 13.8], [0.0, 1.8, 15.07], [0.0, 5.81, 15.07], [5.71, -0.0, 15.14], [1.9, -0.0, 15.14], [3.81, 5.81, 15.22], [3.81, 1.8, 15.22], [7.61, 3.81, 16.49], [2.01, -0.0, 17.76], [5.61, -0.0, 17.76], [3.81, 1.9, 17.83], [3.81, 5.71, 17.83], [5.61, 3.81, 17.91], [2.01, 3.81, 17.91], [0.0, 0.0, 19.18], [3.78, 5.65, 20.47], [3.8, 2.03, 20.45], [1.92, 3.82, 20.54], [5.66, 3.88, 20.56], [7.59, 2.06, 20.45], [0.02, 5.6, 20.56], [3.92, 0.06, 21.94], [5.7, 3.8, 23.14], [1.64, 3.69, 23.23], [7.46, 5.66, 23.16], [7.4, 1.88, 22.93], [1.76, 0.01, 23.18], [5.85, 7.61, 23.47], [2.24, 3.84, 25.68], [0.56, 5.82, 25.76], [2.27, 0.02, 25.65], [3.78, 1.97, 25.68], [5.38, 3.7, 45.01], [6.27, 6.61, 45.01], [4.23, 2.28, 45.23], [4.85, 5.47, 45.23], [7.5, 1.78, 43.69], [4.35, 1.12, 43.69], [6.11, 0.35, 43.66], [2.93, 7.35, 43.66], [5.6, 3.67, 42.04], [6.24, 6.84, 42.04], [4.21, 2.24, 42.06], [4.82, 5.44, 42.06], [7.51, 1.76, 40.47], [4.34, 1.14, 40.47], [6.11, 0.35, 40.47], [2.92, 7.35, 40.47], [5.61, 3.67, 38.88], [6.24, 6.85, 38.88], [4.21, 2.25, 38.88], [4.83, 5.44, 38.88], [7.51, 1.76, 37.29], [4.34, 1.14, 37.29], [6.11, 0.35, 37.29], [2.92, 7.35, 37.29], [5.61, 3.67, 35.7], [6.24, 6.85, 35.7], [4.21, 2.25, 35.7], [4.83, 5.44, 35.7], [7.51, 1.76, 34.1], [4.34, 1.14, 34.1], [6.11, 0.35, 34.1], [2.92, 7.35, 34.1], [5.61, 3.66, 32.53], [6.24, 6.85, 32.52], [4.21, 2.25, 32.51], [4.83, 5.44, 32.53], [7.51, 1.76, 30.96], [4.34, 1.14, 30.92], [6.11, 0.35, 30.94], [2.92, 7.34, 30.91], [5.6, 3.66, 29.33], [6.24, 6.88, 29.31], [4.19, 2.26, 29.32], [4.84, 5.44, 29.38], [7.25, 1.8, 28.0], [4.38, 1.11, 27.74], [6.11, 0.38, 27.8], [2.97, 7.33, 27.73], [1.57, 7.51, 45.01], [2.47, 2.8, 45.01], [0.43, 6.08, 45.23], [1.04, 1.66, 45.23], [3.7, 5.59, 43.69], [0.55, 4.93, 43.69], [2.31, 4.16, 43.66], [6.73, 3.54, 43.66], [1.8, 7.47, 42.04], [2.43, 3.03, 42.04], [0.41, 6.05, 42.06], [1.01, 1.64, 42.06], [3.71, 5.57, 40.47], [0.53, 4.94, 40.47], [2.31, 4.16, 40.47], [6.73, 3.54, 40.47], [1.81, 7.47, 38.88], [2.43, 3.04, 38.88], [0.4, 6.06, 38.88], [1.02, 1.64, 38.88], [3.71, 5.57, 37.29], [0.53, 4.94, 37.29], [2.31, 4.16, 37.29], [6.73, 3.54, 37.29], [1.81, 7.47, 35.7], [2.43, 3.04, 35.7], [0.4, 6.06, 35.7], [1.02, 1.64, 35.7], [3.71, 5.57, 34.1], [0.53, 4.94, 34.1], [2.31, 4.16, 34.1], [6.73, 3.54, 34.1], [1.81, 7.47, 32.52], [2.44, 3.04, 32.51], [0.41, 6.06, 32.52], [1.03, 1.64, 32.52], [3.7, 5.57, 30.98], [0.52, 4.94, 30.94], [2.3, 4.15, 30.91], [6.72, 3.54, 30.94], [1.78, 7.48, 29.32], [2.44, 3.02, 29.3], [0.39, 6.08, 29.35], [1.03, 1.63, 29.32], [3.51, 5.57, 28.08], [0.46, 4.87, 27.85], [2.3, 4.19, 27.75], [6.74, 3.56, 27.8]], "relaxed_positions_A": [[5.64, 0.52, 6.61], [3.84, 1.77, 7.38], [2.02, 3.24, 7.06], [6.57, 0.06, 8.75], [3.93, 5.58, 9.5], [3.9, 1.94, 9.92], [1.96, 3.84, 9.5], [5.65, 3.88, 10.11], [7.51, 2.09, 9.86], [7.6, 5.63, 9.76], [3.84, 7.39, 11.16], [5.9, 3.85, 12.59], [1.86, 3.84, 12.24], [0.11, 5.74, 12.44], [0.07, 1.94, 12.45], [1.84, 0.02, 12.53], [5.88, 7.59, 12.52], [3.81, 3.81, 13.8], [0.0, 1.8, 15.07], [0.0, 5.81, 15.07], [5.71, 0.0, 15.14], [1.9, 0.0, 15.14], [3.81, 5.81, 15.22], [3.81, 1.8, 15.22], [7.61, 3.81, 16.49], [2.01, 0.0, 17.76], [5.61, 0.0, 17.76], [3.81, 1.9, 17.83], [3.81, 5.71, 17.83], [5.61, 3.81, 17.91], [2.01, 3.81, 17.91], [0.0, 0.0, 19.18], [3.78, 5.65, 20.48], [3.8, 2.02, 20.46], [1.92, 3.82, 20.54], [5.66, 3.87, 20.56], [7.6, 2.05, 20.48], [0.02, 5.6, 20.56], [3.92, 0.05, 21.95], [5.7, 3.82, 23.16], [1.63, 3.7, 23.26], [7.47, 5.66, 23.15], [7.38, 1.89, 22.97], [1.77, -0.01, 23.19], [5.84, 7.6, 23.48], [2.22, 3.86, 25.69], [0.52, 5.86, 25.78], [2.24, 0.03, 25.66], [3.75, 1.98, 25.7], [5.38, 3.69, 45.02], [6.28, 6.6, 45.03], [4.23, 2.27, 45.24], [4.85, 5.46, 45.24], [7.5, 1.77, 43.7], [4.35, 1.12, 43.7], [6.12, 0.35, 43.67], [2.93, 7.34, 43.67], [5.6, 3.66, 42.05], [6.24, 6.83, 42.05], [4.21, 2.24, 42.08], [4.82, 5.44, 42.07], [7.52, 1.76, 40.48], [4.34, 1.13, 40.48], [6.11, 0.34, 40.48], [2.93, 7.34, 40.48], [5.61, 3.66, 38.89], [6.24, 6.84, 38.89], [4.21, 2.25, 38.89], [4.83, 5.44, 38.89], [7.52, 1.76, 37.3], [4.34, 1.13, 37.3], [6.11, 0.34, 37.3], [2.93, 7.34, 37.3], [5.61, 3.66, 35.71], [6.24, 6.84, 35.71], [4.21, 2.25, 35.71], [4.83, 5.44, 35.71], [7.52, 1.76, 34.12], [4.34, 1.13, 34.12], [6.11, 0.34, 34.12], [2.93, 7.34, 34.12], [5.61, 3.65, 32.53], [6.25, 6.84, 32.53], [4.21, 2.25, 32.52], [4.84, 5.43, 32.54], [7.51, 1.76, 30.96], [4.34, 1.14, 30.92], [6.12, 0.35, 30.96], [2.92, 7.34, 30.92], [5.6, 3.66, 29.33], [6.24, 6.87, 29.32], [4.2, 2.26, 29.33], [4.85, 5.44, 29.38], [7.26, 1.8, 28.01], [4.38, 1.12, 27.74], [6.11, 0.4, 27.82], [2.98, 7.32, 27.74], [1.57, 7.5, 45.02], [2.47, 2.8, 45.03], [0.43, 6.08, 45.24], [1.04, 1.65, 45.24], [3.7, 5.58, 43.7], [0.55, 4.92, 43.7], [2.31, 4.15, 43.67], [6.73, 3.54, 43.67], [1.8, 7.47, 42.05], [2.44, 3.02, 42.05], [0.41, 6.04, 42.08], [1.01, 1.63, 42.07], [3.71, 5.56, 40.48], [0.53, 4.93, 40.48], [2.31, 4.15, 40.48], [6.73, 3.53, 40.48], [1.81, 7.46, 38.89], [2.44, 3.03, 38.89], [0.41, 6.05, 38.89], [1.02, 1.63, 38.89], [3.71, 5.56, 37.3], [0.53, 4.93, 37.3], [2.31, 4.15, 37.3], [6.73, 3.53, 37.3], [1.81, 7.46, 35.71], [2.44, 3.03, 35.71], [0.41, 6.05, 35.71], [1.02, 1.63, 35.71], [3.71, 5.56, 34.12], [0.53, 4.93, 34.12], [2.31, 4.15, 34.12], [6.73, 3.53, 34.12], [1.81, 7.47, 32.52], [2.44, 3.03, 32.52], [0.41, 6.06, 32.53], [1.03, 1.63, 32.53], [3.7, 5.56, 30.99], [0.53, 4.93, 30.95], [2.3, 4.15, 30.93], [6.73, 3.53, 30.95], [1.79, 7.47, 29.32], [2.44, 3.03, 29.3], [0.4, 6.08, 29.37], [1.05, 1.63, 29.34], [3.52, 5.57, 28.07], [0.46, 4.88, 27.86], [2.3, 4.19, 27.76], [6.75, 3.55, 27.81]], "largest_force_eV_per_A": 0.027}, "notes_on_the_results": {"warnings": ["MgIn₂S₄'s bare levels, and so the dipole, are those of its partly filled plane, and may be far from a real surface's. So may the line-up, where the crystals hardly bond.", "The joined cell has rearranged, moving an atom of Mg in MgIn₂S₄ by 2.0 Å, and another search could end elsewhere."]}, "run_times": ["structure search with the learned potential PET-MAD and D3 (145 atoms): 826 s on 16 vCPUs (AMD EPYC).", "r²SCAN+rVV10 potentials and edges of a bulk crystal in our DFT code, 2 runs (4 to 14 atoms): 6 to 9 s each on 16 vCPUs (AMD EPYC, Intel Xeon).", "HSE06 band edges of a bulk crystal in our DFT code, 2 runs (4 to 14 atoms): 9 to 21 s each on 16 vCPUs (Intel Xeon).", "r²SCAN+rVV10 relaxation of a slab in our DFT code, 3 runs (49 to 145 atoms): 28 to 186 s each on 16 vCPUs (AMD EPYC).", "r²SCAN+rVV10 single point of a slab in our DFT code, 3 runs (49 to 145 atoms): 56 to 210 s each on 16 vCPUs (AMD EPYC, Intel Xeon)."]}